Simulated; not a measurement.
{"series": "Pairs of Sr on a site of Hf with a defect on a site of O in monoclinic HfO2, at the charge -2", "what_changes": "the partner", "about": "These values are gathered from the members' own records, and the series may have further members that aren't given here. A pair of members is compared in the methods that have both. The methods disagree on it if two put it in opposite orders, each by more than any stated margin, and it's otherwise too close to tell if one is within that margin. Signs are counted likewise. A percentage is null where the mean size is within the margin. Agreement between methods doesn't show that they're right.", "quantities": [{"quantity": "the relaxation volume with the Fermi level tied to the valence band's edge, in Å³", "methods_and_checks": ["Plane-wave PAW DFT, from supercells' stresses, with each method on its own lattice. Against measurements, and as a share of their mean size, HSE06 missed the volumes of 12 dopants in Si, Ge, GaAs and diamond by 20% on average, the pressure shifts of 16 levels in Si, Ge, GaAs and InP by 19%, and the traceless dipoles of 6 defects in Si and diamond by 26%, with every clear sign right. Most of those levels' shifts are largely the band's own. No other host was checked, and so no oxide or nitride."], "members": [{"member": "C on a site of O", "HSE06": 18.6, "DD-r²SCAN": 17.6, "r²SCAN": 18.0}, {"member": "S on a site of O", "HSE06": 16.6, "DD-r²SCAN": 17.0, "r²SCAN": 17.2}, {"member": "a vacancy of O", "HSE06": 10.2, "DD-r²SCAN": 11.4, "r²SCAN": 10.9}], "agreement": {"margin": 0.7, "all methods": {"on_each_member's_sign": {"agree": 3, "disagree": 0}, "on_each_pair's_order": {"agree": 2, "disagree": 0, "too_close_to_tell": 1}}, "DD-r²SCAN against HSE06": {"on_each_member's_sign": {"agree": 3, "disagree": 0}, "on_each_pair's_order": {"agree": 2, "disagree": 0, "too_close_to_tell": 1}, "mean_difference": 0.2, "mean_absolute_difference_as_percent_of_the_mean_size": 5.7, "mean_absolute_difference_in_changes_between_members_as_percent_of_their_mean_size": 26.2}, "r²SCAN against HSE06": {"on_each_member's_sign": {"agree": 3, "disagree": 0}, "on_each_pair's_order": {"agree": 3, "disagree": 0}, "mean_difference": 0.233, "mean_absolute_difference_as_percent_of_the_mean_size": 4.2, "mean_absolute_difference_in_changes_between_members_as_percent_of_their_mean_size": 15.5}}}]}